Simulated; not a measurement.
{"subject": "Segregation of Cu to the Σ5 (310)[001] symmetric tilt boundary of W (bcc)", "series": ["Guests at the Σ5 (310)[001] symmetric tilt boundary of W (bcc), in which the guest changes", "Cu at the grain boundaries of W (bcc), in which the boundary changes", "Cu at the Σ5 (310)[001] symmetric tilt boundary of bcc metals, in which the host changes"], "method": "Plane-wave PAW r²SCAN, at a cutoff of 450 eV, with no spin–orbit coupling, zero-point energy or entropy. The periodic cell has 130 sites and one guest for every 0.79 nm² of the boundary, 9.4 Å from its images. Its size is fixed, and its second boundary, whose atoms are held, is 13.3 Å away. The learned potential PET-MAD proposed forms at the boundary from 19 starts. r²SCAN relaxed 6 of those forms, mostly the likeliest to be lowest. The perfect crystal, in a cell of 128 sites, was searched likewise. The starts had the guest both on sites and in holes, and an atom that it replaces goes to the perfect crystal. A guest beside a vacancy wasn't tried, and a large one may lie lower there. Relaxations ran to 0.015 eV/Å, looser than the program's default, on 5 k-points with a Gaussian smearing of 0.25 eV. Each energy is a single point on 26 k-points, at a smearing of 0.15 eV, with a search for lower electronic states, extrapolated to no smearing. In those the program solves a few k-points and interpolates to the rest, which isn't its default, and the search's trials take a coarser mesh. The other cells' meshes are about as dense. The other methods are such single points on r²SCAN's lowest structures, scaled to their own volume of W: PBEsol (360 eV, lengths × 0.9952) and RPBE (360 eV, lengths × 1.0091). Neighbours are an element's atoms up to 1.25 times as far as its nearest. A segregation energy is a form's energy less that of the guest's lowest form in the perfect crystal, so a negative one means that the boundary binds it. Whether the guest would dissolve or precipitate isn't tested.", "known_errors": "In our tests on 14 cases in metals, twice the area moved the lowest segregation energy by 0.04 eV on average (6% of the mean size, and at most 0.20 eV), and the change in the work of separation by 0.05 eV on average (5% of the mean size, and at most 0.39 eV). Harder searches on other potentials found a form over 0.05 eV lower, in the bulk or at the boundary, in none of 40 random cases, and on the faces in 1 of 40.", "lab_check": "This sort missed its lab check, of segregation energies in metals. Differences between guests' enthalpies in one metal were off by 0.43 eV, or 139% of their measured size. The median of three of our higher-energy boundaries stood for a polycrystal. Ours is the lowest site's energy at 0 K, while a measurement is made hot, and averages over many sites.", "clean_boundary": {"method": "r²SCAN", "crystal": "bcc", "sigma": 5, "disorientation_deg": 36.87, "energy_J_m2": 2.387, "excess_volume_A": 0.31, "work_of_separation_J_m2": 5.77, "roomiest_hole_radius_A": 2.23, "roomiest_hole_radius_in_the_bulk_A": 1.77, "repeat_in_coincidence_cells": 1, "found_by": "A search of 2,115 trials on interatomic potentials, ranked by the learned PET-MAD, varied the grains' slide, the boundary's number of atoms and its repeat, at the crystal's composition. r²SCAN relaxed the lowest candidates, and this is the lowest of those that ended soundly, or the simplest that ties with it."}, "in_the_perfect_crystal": [{"form": "in place of W", "r²SCAN": {"site_without_the_guest": {"neighbours": "14 W at a mean 2.92 Å", "Voronoi_volume_A3": 15.9}, "guest_to_neighbours_A": {"W": [2.75, 2.75, 2.75, 2.75, 2.75, 2.75, 2.75, 2.75, 3.13, 3.13, 3.13, 3.13, 3.13, 3.13]}, "guest_Voronoi_volume_A3": 15.8, "largest_move_of_the_host_A": 0.04, "guest_Bader_charge_e": -0.23}}], "at_the_boundary": [{"form": "in place of W, 1.2 Å from the plane", "such_places_per_nm2": 12.6, "r²SCAN": {"site_without_the_guest": {"neighbours": "11 W at a mean 2.89 Å", "Voronoi_volume_A3": 16.9}, "guest_to_neighbours_A": {"W": [2.55, 2.57, 2.64, 2.68, 2.73, 2.74, 2.95, 2.96, 2.96, 2.99]}, "guest_Voronoi_volume_A3": 16.2, "largest_move_of_the_host_A": 0.13, "guest_Bader_charge_e": -0.39, "segregation_energy_eV": -0.75}}, {"form": "interstitial, on the plane", "such_places_per_nm2": 6.3, "r²SCAN": {"nearest_site_of_the_clean_cell_A": 2.07, "guest_to_neighbours_A": {"W": [2.36, 2.36, 2.46, 2.46, 2.51, 2.52, 2.54, 2.55]}, "guest_Voronoi_volume_A3": 12.5, "largest_move_of_the_host_A": 0.31, "guest_Bader_charge_e": -0.85, "segregation_energy_eV": -0.69}}, {"form": "in place of W, 2.1 Å from the plane", "such_places_per_nm2": 12.6, "r²SCAN": {"site_without_the_guest": {"neighbours": "13 W at a mean 2.92 Å", "Voronoi_volume_A3": 16.5}, "guest_to_neighbours_A": {"W": [2.65, 2.68, 2.7, 2.71, 2.73, 2.77, 2.85, 3.03, 3.06, 3.09, 3.1, 3.16, 3.21]}, "guest_Voronoi_volume_A3": 16.2, "largest_move_of_the_host_A": 0.09, "guest_Bader_charge_e": -0.33, "segregation_energy_eV": -0.38}}, {"form": "in place of W, on the plane (the roomiest site)", "such_places_per_nm2": 6.3, "r²SCAN": {"site_without_the_guest": {"neighbours": "14 W at a mean 3.03 Å", "Voronoi_volume_A3": 18.0}, "guest_to_neighbours_A": {"W": [2.6, 2.6, 2.76, 2.76, 2.94, 2.99, 3.0, 3.02, 3.13, 3.17, 3.24]}, "guest_Voronoi_volume_A3": 17.7, "largest_move_of_the_host_A": 0.1, "guest_Bader_charge_e": -0.24, "segregation_energy_eV": -0.19}}, {"form": "in place of W, 3.2 Å from the plane (the tightest site)", "such_places_per_nm2": 12.6, "r²SCAN": {"site_without_the_guest": {"neighbours": "13 W at a mean 2.90 Å", "Voronoi_volume_A3": 15.9}, "guest_to_neighbours_A": {"W": [2.67, 2.71, 2.72, 2.73, 2.73, 2.74, 2.76, 2.81, 3.05, 3.08, 3.08, 3.2, 3.2]}, "guest_Voronoi_volume_A3": 15.7, "largest_move_of_the_host_A": 0.05, "guest_Bader_charge_e": -0.27, "segregation_energy_eV": 0.01}}, {"form": "interstitial, 0.7 Å from the plane", "such_places_per_nm2": 12.6, "r²SCAN": {"nearest_site_of_the_clean_cell_A": 1.19, "guest_to_neighbours_A": {"W": [2.31, 2.35, 2.48, 2.54, 2.56, 2.67, 2.7, 2.78]}, "guest_Voronoi_volume_A3": 13.8, "largest_move_of_the_host_A": 1.16, "guest_Bader_charge_e": -0.65, "segregation_energy_eV": 0.93}}], "lowest_form": {"segregation_energy_eV": {"r²SCAN": -0.75, "PBEsol": -0.71, "RPBE": -0.65}, "agreement": "The methods agree on the sign. In r²SCAN, PBEsol and RPBE the boundary binds the guest. They span 0.10 eV, or 13% of the largest."}, "cohesion": {"method": "The cell is parted at the weakest cut that was found for the clean boundary (others may be as weak) by 13 Å of vacuum, with a dipole correction, and relaxed. The change in the work of separation is the guest's energy on the faces less that in its lowest form at the boundary (Rice and Wang's measure), so a positive one strengthens it and a negative one embrittles it. This is ideal brittle parting, with no plasticity, and it matters only as far as the guest gathers there. r²SCAN relaxed 2 of the potential's forms on the faces.", "lab_check": "This sort passed its lab check, of the sign of a guest's effect on cohesion in metals. Most of those measurements are loose, and the size of the change is unchecked.", "with_the_guest_in_its_lowest_form_on_or_just_under_either_face": {"form": "in place of W, in the outermost plane of a face", "r²SCAN": {"site_without_the_guest": {"neighbours": "8 W at a mean 2.87 Å"}, "guest_to_neighbours_A": {"W": [2.58, 2.58, 2.67, 2.67, 2.89, 3.12, 3.14, 3.14]}, "largest_move_of_the_host_A": 0.09, "guest_Bader_charge_e": -0.33, "change_in_work_function_eV": 0.06, "segregation_energy_eV": -2.25}, "change_in_work_of_separation_eV_per_guest": {"r²SCAN": -1.5, "PBEsol": -1.44, "RPBE": -1.49}, "at_this_coverage": {"r²SCAN": {"J_m2": -0.3, "percent_of_the_clean_work": -5.2}}, "agreement": "The methods agree on the sign. In r²SCAN, PBEsol and RPBE it lowers the work of separation of the boundary. They span 0.06 eV, or 4% of the largest."}, "with_the_guest_left_where_that_cut_finds_it": "the same form"}, "structure": {"about": "The lowest form at the boundary, relaxed in r²SCAN, in Å, from the guest outwards. The boundary is normal to z.", "cell": [[7.922, 5.011, 0.0], [-7.922, 5.011, 0.0], [0.0, 0.0, 26.677]], "atoms": "Cu 0.00 0.00 0.00; W -0.43 -0.12 2.52; W -1.50 0.97 -1.85; W 1.70 0.95 -1.79; W -1.48 -2.09 -0.78; W 1.65 -2.05 -0.73; W 1.40 1.90 1.38; W -1.73 1.97 1.36; W 0.11 -1.05 -2.76; W -2.96 -0.07 0.11; W 0.10 2.89 -0.77; W 3.34 -0.07 0.12; W -0.15 -3.08 1.33; W 2.69 -0.09 2.60; W 1.16 -2.10 3.49; W 0.12 1.94 -3.80; W -3.05 -1.08 -2.81; W -3.07 2.93 -0.79; W 3.28 -1.08 -2.80; W 0.12 -4.07 -1.79; W 3.28 2.93 -0.78; W 3.01 -3.05 1.35; W -3.70 -0.10 2.57; W -2.00 -2.08 3.46; W -0.43 2.91 3.49; W 1.14 0.92 4.51; W -2.00 0.91 4.47; W -1.46 -0.07 -4.80; W -1.46 3.94 -2.81; W -4.65 0.95 -1.79; W 1.71 -0.07 -4.79; W -1.47 -3.07 -3.80; W 1.70 -3.06 -3.79; W 4.61 1.95 1.35; W -3.06 1.94 -3.80; W 4.86 0.94 -1.80; W 2.73 2.91 3.48; W 3.29 1.94 -3.80; W -0.44 -1.09 5.51; W 4.33 -2.10 3.50; W -0.44 -4.08 4.51; W -6.15 -0.09 0.13; W 0.13 -2.07 -5.80; W 2.73 -1.10 5.53; W 4.32 0.94 4.51; W 5.84 -0.09 2.59; W 6.51 -0.09 0.12; W -4.63 -0.07 -4.79; W -1.46 2.94 -5.81; W -3.61 -1.09 5.52; W 1.71 2.94 -5.81; W -0.44 1.92 6.51; W 4.87 -0.07 -4.80; W 1.14 3.91 5.52; W 0.13 0.93 -6.81; W -3.04 -2.07 -5.81; W -6.22 -1.08 -2.81; W -5.19 0.93 4.51; W 3.29 -2.07 -5.81; W 1.14 -3.09 6.51; W 2.72 1.92 6.51; W -6.85 -0.09 2.59; W -2.03 -3.09 6.51; W -3.04 0.94 -6.81; W 1.14 -0.08 7.51; W 3.30 0.93 -6.81; W -3.61 1.92 6.51; W -2.03 -0.08 7.50; W -1.45 -1.06 -7.80; W 1.72 -1.06 -7.80; W -1.46 -4.08 -6.81; W 5.90 -1.10 5.52; W 4.31 -0.08 7.51; W 0.13 3.95 -7.80; W -0.45 -2.09 8.52; W 1.13 2.92 8.52; W -4.62 -1.06 -7.80; W -5.20 -0.08 7.51; W -1.45 1.92 -8.81; W -7.80 -0.07 -4.80; W 1.72 1.92 -8.81; W 2.72 -2.09 8.53; W -2.03 2.92 8.52; W -6.21 0.94 -6.81; W 4.89 -1.06 -7.80; W 0.14 -3.09 -8.81; W -3.62 -2.09 8.52; W -0.45 0.92 9.52; W -3.03 -3.09 -8.81; W 0.13 -0.06 -9.83; W 2.72 0.92 9.52; W -4.62 1.92 -8.81; W -3.62 0.92 9.52; W -3.04 -0.06 -9.83; W 3.30 -0.06 -9.83; W 1.13 -4.09 9.52; W 7.47 -0.08 7.51; W 1.13 -1.07 10.51; W -2.04 -1.07 10.51; W -1.37 -2.07 -10.75; W 1.80 -2.07 -10.75; W 0.21 2.94 -10.75; W 5.89 0.92 9.52; W -0.46 3.94 10.51; W 4.29 -1.07 10.51; W -2.96 2.94 -10.75; W -6.21 -0.06 -9.83; W 1.13 1.92 11.53; W 6.47 -0.06 -9.83; W -5.21 -1.07 10.51; W -4.54 -2.07 -10.75; W -2.04 1.92 11.53; W -0.46 -3.09 11.53; W 1.42 0.90 -11.98; W -1.74 0.90 -11.98; W 2.71 -3.09 11.53; W 4.29 1.92 11.53; W -0.46 -0.07 12.54; W -0.16 -4.11 -11.98; W 2.71 -0.07 12.55; W 4.59 0.90 -11.98; W -4.91 0.90 -11.98; W -3.63 -0.07 12.54; W 1.05 -2.07 -13.21; W -2.12 -2.07 -13.21; W -0.53 2.94 -13.21; W 2.64 2.94 -13.21; W 5.88 -0.07 12.54; W 4.22 -2.07 -13.21; W -6.80 -0.07 12.54"}, "run_times": ["relaxations with the learned potential PET-MAD, which propose the guest's sites, 3 runs (128 to 130 atoms): 70 to 90 s each on 16 vCPUs (AMD EPYC).", "r²SCAN relaxation, 12 runs (128 to 131 atoms): 291 to 1,762 s each on 8 vCPUs (AMD EPYC 9755, Intel Xeon).", "r²SCAN single point, with a search for lower electronic states, in the DFT code, 10 runs (128 to 131 atoms): 441 to 2,267 s each on 16 vCPUs (AMD EPYC, AMD EPYC 9755, Intel Xeon, Intel Xeon 6975P-C).", "PBEsol stresses of the perfect crystal, for its lattice, in the DFT code (1 atoms): 4 s on 16 vCPUs (AMD EPYC).", "PBEsol single point, with a search for lower electronic states, in the DFT code, 4 runs (128 to 130 atoms): 153 to 761 s each on 16 vCPUs (AMD EPYC, Intel Xeon, Intel Xeon 6975P-C, Intel Xeon Platinum 8488C).", "RPBE stresses of the perfect crystal, for its lattice, in the DFT code (1 atoms): 5 s on 16 vCPUs (AMD EPYC).", "RPBE single point, with a search for lower electronic states, in the DFT code, 4 runs (128 to 130 atoms): 200 to 544 s each on 16 vCPUs (AMD EPYC, Intel Xeon).", "r²SCAN relaxation (130 atoms): 16 s on one H100.", "r²SCAN relaxation, 3 runs (130 to 131 atoms): 320 to 497 s each on 16 vCPUs (AMD EPYC, Intel Xeon).", "r²SCAN single point, with a search for lower electronic states, in the DFT code (130 atoms): 68 s on one H100.", "PBEsol single point, with a search for lower electronic states, in the DFT code, 2 runs (130 atoms): 35 to 54 s each on one H100.", "RPBE single point, with a search for lower electronic states, in the DFT code, 2 runs (130 atoms): 34 to 38 s each on one H100."]}